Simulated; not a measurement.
{"material": "Pnma SrZnO₂(001) on P-3m1 ZrS₂(0001)", "family": "junctions of semiconductors and insulators", "design": {"substrate": "ZrS2", "film": "SrZnO2", "fit": 1}, "method": "One abrupt interface between two stoichiometric slabs in vacuum, at 0 K, with the film strained to the substrate. Indices are on the axes of each space group's standard setting. Each crystal was relaxed beforehand in r²SCAN+rVV10 in VASP. The learned potential PET-MAD ranked its faces and endings, and with D3 chose the arrangement, and but for magnetic metals and some other magnets set the film's thinning and inner displacements and each slab's far face, which DFT holds as they are. r²SCAN+rVV10 in our DFT code (PAW, 480 eV, dipole correction) relaxed up to 6 Å on each side of the interface, and the same atoms of each slab alone, for up to three pairs of endings. The values are those of the pair with the highest work of separation less the cost of its two cuts, which is the potential's less what the bare slabs gain in DFT. Band edges are those of the unstrained bulk crystals in HSE06, plus any spin–orbit shift from r²SCAN in VASP, lined up by the atoms' potentials in each slab's middle, and followed to the interface along any field there.", "check_against_measurements": {"summary": "The valence offsets were compared with published measurements on 103 pairs, whatever face was measured, and the conduction offsets on 40, many of them derived from measured gaps. They were 0.91 and 0.93 eV off (root mean square). Half of the valence offsets were within 0.38 eV, but 19 missed by over 1 eV, and the worst by 3.9 eV. Sorted afterwards, those with a face that is said to be made neutral by a partly filled plane, or with a warning of a field, did no better than predicting no change, and those with a gap of over 6 eV were about 1.2 eV off. The work and the dipole are unchecked. About a fifth of the library was added after this comparison: most of its magnets, ordered alloys and semimetals, every crystal of over 24 atoms, and those with Pr, Nd or a noble gas.", "properties": {"valence offset": {"bar": "missed, with a mean error in a change of 0.92 eV, against a bar of 0.35 and 1.76 for predicting no change", "least_change_taken_as_resolved": "0.95 eV"}, "conduction offset": {"bar": "missed, with a mean error in a change of 0.70 eV, against a bar of 0.35 and 1.42 for predicting no change", "least_change_taken_as_resolved": "0.95 eV"}}}, "warnings": ["Nothing tests how far the two crystals would react in time, or whether this interface could be grown. Other faces, endings or oxygen contents can give very different values."], "substrate": {"formula": "ZrS2", "space_group": "P-3m1", "lattice_lengths_A": [3.678, 3.678, 5.856], "face": "(0001)", "cells_in_the_ending": 1, "outer_planes_before_relaxing": "S, Zr at 1.4 Å, S at 2.9 Å", "on_the_relaxed_bare_face": "each element's outermost atom lies at a depth of 0.0 Å for S and 1.4 Å for Zr", "hse06_gap_eV": 1.67, "r2scan_rvv10_gap_without_spin_orbit_coupling_eV": 1.17, "spin_orbit_coupling_included": true, "bare_ionisation_energy_eV": 6.84, "bare_electron_affinity_eV": 5.17}, "film": {"formula": "SrZnO2", "space_group": "Pnma", "lattice_lengths_A": [5.791, 3.333, 11.318], "face": "(001)", "cells_in_the_ending": 1, "outer_planes_before_relaxing": "O, SrZn at 1.0 Å, O₂ at 2.4 Å", "on_the_relaxed_bare_face": "each element's outermost atom lies at a depth of 0.0 Å for O, 0.9 Å for Zn and 1.0 Å for Sr", "note": "The lattice lengths are the unstrained crystal's, and the bare levels the strained film's.", "hse06_gap_eV": 3.86, "r2scan_rvv10_gap_without_spin_orbit_coupling_eV": 2.74, "spin_orbit_coupling_included": true, "bare_ionisation_energy_eV": 6.73, "bare_electron_affinity_eV": 2.87}, "fit": "2 cells of SrZnO₂(001) on 3 of ZrS₂(0001), with [1-10] along [1-100], in 35.1 Å² and 100 atoms; the film is strained by −4.4% and −4.7% in the plane and +2.9% along its normal", "values": {"valence_offset_eV": -0.68, "conduction_offset_eV": 1.51, "work_of_separation_J_per_m2": 0.89, "shortest_distance_across_A": 2.12, "interface_dipole_eV": -0.79, "alignment": "straddling (type I), with the lower conduction edge in ZrS₂ and the higher valence edge in ZrS₂"}, "standard_errors": {}, "definitions": {"valence_offset_eV": "The film's valence edge less the substrate's.", "conduction_offset_eV": "The film's conduction edge less the substrate's.", "work_of_separation_J_per_m2": "The energy to part the interface into two relaxed slabs, with the film still strained.", "shortest_distance_across_A": "The shortest distance between an atom of the substrate and one of the film.", "interface_dipole_eV": "How far joining raises the film's levels against the substrate's, from where a common vacuum level puts them."}, "search": ["the learned potential PET-MAD, with D3's dispersion, relaxed 32 placings, and has a work of separation of 0.93 J/m² for this one", "ZrS₂ ends, before relaxing and in one cell of its face, in S, Zr at 1.4 Å, S at 2.9 Å", "SrZnO₂ ends, before relaxing and in one cell of its face, in O, SrZn at 1.0 Å, O₂ at 2.4 Å"], "other_endings": [], "bonding": "shortest distance across 2.12 Å (O–Zr, the film's atom first); contacts within 1.17 times their covalent radii and 0.7 Å of both atoms' shortest: O–Zr 2.8 per nm² at 2.12 Å, Sr–S 11.4 per nm² at 3.03–3.35 Å", "structure": {"cell_A": [[0.0, 6.37, 0.0], [-5.517, -3.185, 0.0], [0.0, 0.0, 57.6]], "symbols": "S Zr S S Zr S S Zr S S Zr S S Zr S S Zr S S Zr S S Zr S S Zr S S Zr S S Zr S S Zr S O Zn Sr O O Sr Zn O O Zn Sr O O Sr Zn O O Zn Sr O O Sr Zn O O Zn Sr O O Sr Zn O O Zn Sr O O Sr Zn O O Zn Sr O O Sr Zn O O Zn Sr O O Sr Zn O O Zn Sr O O Sr Zn O", "substrate_atoms": 36, "positions_from_the_learned_potential_A": [[-1.84, 1.05, 6.76], [-3.68, -0.01, 8.2], [-3.68, 2.12, 9.63], [-1.84, 1.06, 12.55], [-3.68, -0.0, 13.99], [-3.68, 2.12, 15.43], [-1.84, 1.06, 18.41], [-3.68, -0.0, 19.85], [-3.68, 2.12, 21.29], [-1.66, 1.03, 24.26], [-3.67, 0.04, 25.29], [-3.42, 1.94, 27.1], [-3.68, 4.24, 6.76], [-0.0, 6.36, 8.2], [-0.0, 2.12, 9.63], [-3.68, -2.12, 12.55], [0.0, 0.0, 13.99], [0.0, 2.12, 15.43], [-3.68, -2.12, 18.41], [0.0, 0.0, 19.85], [0.0, 2.12, 21.29], [-3.93, -2.24, 24.31], [-0.04, -0.01, 26.39], [-5.51, -0.72, 27.07], [-0.0, 4.24, 6.76], [-1.84, 3.17, 8.2], [-1.84, 5.3, 9.63], [0.0, 4.25, 12.55], [-1.84, 3.19, 13.99], [-1.84, 5.31, 15.43], [0.0, 4.25, 18.41], [-1.84, 3.19, 19.85], [-1.84, 5.31, 21.29], [-0.05, 4.52, 24.32], [-1.88, 3.23, 25.39], [-2.17, -1.14, 26.92], [-5.51, -0.43, 50.84], [-4.34, 0.72, 49.99], [-1.63, -0.79, 49.84], [-5.05, 1.94, 48.63], [-3.64, -0.49, 48.41], [-0.21, 3.13, 47.16], [-0.19, -0.1, 47.1], [-1.39, 5.17, 46.05], [-4.17, 0.43, 45.18], [-5.41, -0.62, 44.11], [-5.39, 2.53, 44.12], [-1.95, -0.23, 42.78], [-0.57, 3.75, 42.65], [-4.01, 0.15, 41.31], [-1.27, 4.95, 41.32], [-0.03, 6.0, 40.25], [-0.01, 2.8, 39.36], [-4.3, 0.66, 38.28], [-1.55, 5.46, 38.3], [-4.99, 1.86, 36.95], [-3.62, -0.53, 36.83], [-0.18, 3.07, 35.48], [-0.16, 6.23, 35.5], [-1.39, 5.19, 34.42], [-4.14, 0.4, 33.59], [-5.36, -0.65, 32.49], [-5.36, 2.5, 32.54], [-1.86, -0.21, 31.17], [-0.39, 3.74, 31.0], [-3.84, -0.12, 29.68], [-1.06, 5.03, 29.72], [-0.17, -0.08, 28.55], [-2.75, 1.16, 50.84], [-1.58, 2.32, 49.99], [-4.39, -2.38, 49.84], [-2.29, 3.54, 48.63], [-0.88, 1.1, 48.41], [-2.97, 1.53, 47.16], [-2.95, -1.69, 47.1], [-4.15, 3.58, 46.05], [-1.41, 2.02, 45.18], [-2.65, 0.97, 44.11], [-2.63, 4.13, 44.12], [-4.71, -1.82, 42.78], [-3.33, 2.16, 42.65], [-1.25, 1.74, 41.31], [-4.03, 3.36, 41.32], [-2.79, 4.41, 40.25], [-2.77, 1.2, 39.36], [-1.54, 2.25, 38.28], [-4.31, 3.87, 38.3], [-2.23, 3.45, 36.95], [-0.86, 1.06, 36.83], [-2.93, 1.48, 35.48], [-2.92, 4.64, 35.5], [-4.15, 3.6, 34.42], [-1.43, 2.06, 33.52], [-2.63, 0.92, 32.5], [-2.59, 4.08, 32.36], [-4.75, -1.88, 31.18], [-3.41, 2.0, 31.01], [-1.36, 1.92, 29.7], [-4.17, 3.22, 29.73], [-2.6, 4.1, 29.27]], "relaxed_positions_A": [[-1.84, 1.05, 6.76], [-3.68, -0.01, 8.2], [-3.68, 2.12, 9.63], [-1.84, 1.06, 12.55], [-3.68, 0.0, 13.99], [-3.68, 2.12, 15.43], [-1.84, 1.06, 18.41], [-3.68, 0.0, 19.85], [-3.68, 2.12, 21.29], [-1.67, 1.03, 24.27], [-3.68, 0.03, 25.31], [-3.42, 1.94, 27.11], [-3.68, 4.24, 6.76], [-0.0, 6.36, 8.2], [-0.0, 2.12, 9.63], [-3.68, -2.12, 12.55], [0.0, 0.0, 13.99], [0.0, 2.12, 15.43], [-3.68, -2.12, 18.41], [0.0, 0.0, 19.85], [0.0, 2.12, 21.29], [-3.92, -2.25, 24.31], [-0.04, -0.01, 26.44], [-5.51, -0.72, 27.09], [-0.0, 4.24, 6.76], [-1.84, 3.17, 8.2], [-1.84, 5.3, 9.63], [0.0, 4.25, 12.55], [-1.84, 3.19, 13.99], [-1.84, 5.31, 15.43], [0.0, 4.25, 18.41], [-1.84, 3.19, 19.85], [-1.84, 5.31, 21.29], [-0.05, 4.5, 24.31], [-1.88, 3.23, 25.41], [-2.17, -1.15, 26.94], [-5.5, -0.46, 50.87], [-4.32, 0.7, 50.01], [-1.62, -0.81, 49.86], [-5.03, 1.92, 48.66], [-3.63, -0.52, 48.43], [-0.2, 3.1, 47.18], [-0.17, -0.12, 47.12], [-1.38, 5.15, 46.07], [-4.16, 0.4, 45.2], [-5.39, -0.65, 44.13], [-5.37, 2.51, 44.15], [-1.93, -0.26, 42.81], [-0.55, 3.73, 42.67], [-3.99, 0.12, 41.33], [-1.25, 4.93, 41.35], [-0.02, 5.98, 40.27], [0.0, 2.77, 39.38], [-4.28, 0.64, 38.31], [-1.54, 5.44, 38.32], [-4.98, 1.83, 36.98], [-3.6, -0.56, 36.85], [-0.16, 3.05, 35.51], [-0.14, 6.21, 35.52], [-1.38, 5.16, 34.45], [-4.13, 0.38, 33.61], [-5.37, -0.64, 32.51], [-5.36, 2.49, 32.56], [-1.85, -0.21, 31.19], [-0.38, 3.74, 31.01], [-3.84, -0.12, 29.71], [-1.06, 5.03, 29.73], [-0.16, -0.09, 28.56], [-2.74, 1.14, 50.87], [-1.56, 2.29, 50.01], [-4.37, -2.4, 49.86], [-2.27, 3.51, 48.66], [-0.87, 1.08, 48.43], [-2.96, 1.51, 47.18], [-2.93, -1.72, 47.12], [-4.14, 3.56, 46.07], [-1.4, 2.0, 45.2], [-2.63, 0.95, 44.13], [-2.61, 4.1, 44.15], [-4.69, -1.85, 42.81], [-3.31, 2.14, 42.67], [-1.23, 1.71, 41.33], [-4.01, 3.33, 41.35], [-2.78, 4.38, 40.27], [-2.76, 1.18, 39.38], [-1.52, 2.23, 38.31], [-4.3, 3.85, 38.32], [-2.22, 3.43, 36.98], [-0.84, 1.04, 36.85], [-2.92, 1.46, 35.51], [-2.9, 4.62, 35.52], [-4.14, 3.57, 34.45], [-1.43, 2.06, 33.54], [-2.63, 0.93, 32.52], [-2.6, 4.09, 32.41], [-4.76, -1.88, 31.2], [-3.41, 2.0, 31.04], [-1.36, 1.92, 29.73], [-4.18, 3.23, 29.76], [-2.61, 4.1, 29.31]], "largest_force_eV_per_A": 0.05}, "run_times": ["structure search with the learned potential PET-MAD and D3 (100 atoms): 142 s on 16 vCPUs (AMD EPYC).", "r²SCAN+rVV10 potentials and edges of a bulk crystal in our DFT code, 2 runs (3 to 16 atoms): 10 to 11 s each on 16 vCPUs (Intel Xeon).", "HSE06 band edges of a bulk crystal in our DFT code, 2 runs (3 to 16 atoms): 8 s each on 16 vCPUs (AMD EPYC).", "r²SCAN+rVV10 relaxation of a slab in our DFT code, 3 runs (36 to 100 atoms): 33 to 697 s each on 16 vCPUs (Intel Xeon).", "r²SCAN+rVV10 single point of a slab in our DFT code, 3 runs (36 to 100 atoms): 22 to 163 s each on 16 vCPUs (Intel Xeon)."]}